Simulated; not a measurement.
{"formula": "CaV2Ru3", "space_group": "P4/mmm", "property": "plasma frequency and Fermi velocity", "method": {"name": "r²SCAN", "program": "The DFT code and BoltzTraP2 26.3.1", "known_error": "In our tests on 28 metals, its plasma frequencies missed the measured ones by 13% in the median and were mostly too high, most of all in the magnets Fe and FeSn, at 1.7 and 2.6 times the measured."}, "notes": ["BoltzTraP2 interpolated the bands from 510 irreducible k-points. The sums over the Fermi surface are at 300 K, without spin–orbit coupling. The plasma frequency is Drude's, unscreened. All electrons are taken to have one mean free path λ, which isn't calculated. Correlations that make electrons heavier are left out."], "structure": {"cell": {"a": 3.023, "c": 10.121}, "sites": [["Ca", "1a", 0, 0, 0], ["V", "2g", 0, 0, 0.3452], ["Ru", "1d", 0.5, 0.5, 0.5], ["Ru", "2h", 0.5, 0.5, 0.2189]], "relaxed_in": "r²SCAN", "starting_structure": "a guess, made by putting other elements into a known structure and scaling its cell"}, "values": {"plasma_frequency_eV": 2.76, "rms_fermi_velocity_1e5_m_per_s": 2.7, "resistivity_times_mean_free_path_1e-16_ohm_m2": 20.3, "lowest_plasma_frequency_eV": 2.37, "highest_plasma_frequency_eV": 2.94, "resistivity_times_mean_free_path_along_best_axis_1e-16_ohm_m2": 20.2, "resistivity_times_mean_free_path_along_worst_axis_1e-16_ohm_m2": 20.7}, "ground_state": {"method": "r²SCAN", "program": "dft", "energy_above_hull_meV_per_atom": 71, "magnetic_order": "none"}, "notes_on_the_results": {"notes": ["The plasma frequency is 2.94 eV in the ab plane and 2.37 along c, with a root mean square of 2.76. On their own k-mesh, these sums have 0.62 states per eV and atom at the Fermi level.", "The resistivity times λ is 20.2 × 10⁻¹⁶ Ω m² in the ab plane and 20.7 along c, with a harmonic mean of 20.3."]}, "run_times": {"this_property": ["r²SCAN single point with band energies, 4 runs (6 atoms, 486 k-points): from 13 s (bands at 84 k-points) to 28 s (bands at 320 k-points) on 4 vCPUs (AMD EPYC), summing to 83 s.", "r²SCAN single point with band energies (6 atoms, 486 k-points, bands at 510 k-points): 8 s on 16 vCPUs (AMD EPYC).", "BoltzTraP2, band interpolation and Boltzmann transport, 3 runs (6 atoms, 8 bands): from 5 s (84 irreducible k-points) to 9 s (510 irreducible k-points) on 4 vCPUs (AMD EPYC), summing to 20 s.", "Together these used 9.0 vCPU-minutes."]}}